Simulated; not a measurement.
{"series": "Wet etching by OH⁻, with 1 further water molecule: Si–H, with H or SiH₃ on the centre", "what_changes": "the number of SiH₃ groups on the centre", "about": "These values are gathered from the members' own records, and the series may have further members that aren't given here. A pair of members is compared in the methods that have both. The methods disagree on it if two put it in opposite orders, each by more than any stated margin, and it's otherwise too close to tell if one is within that margin. Signs are counted likewise. A percentage is null where the mean size is within the margin. Agreement between methods doesn't show that they're right.", "quantities": [{"quantity": "the free-energy barrier at 25 °C, in kJ/mol, as the largest rise from the separate reactants, their complex or an intermediate", "methods_and_checks": ["Each cluster is a free molecule, whose name gives the bond that breaks after a dash, or as atoms 1 and 2 of its SMILES, and one step's rate isn't a film's etch rate. The functionals' values are def2-TZVPD single points by PySCF 2.15.1, in SMD water unless another continuum is named, on B3LYP-D4's structures, which a learned potential proposed, and with B3LYP-D4's vibrations. Any CCSD(T) is Psi4 1.11's DLPNO, with MP2's correction to the basis limit and ωB97M-V's solvation. The separate reactants are the cluster alone, and the etchant with its waters, each at 1 mol/L but for water, which is pure. Every method's barrier is along the path whose top is the lowest found by ωB97M-V, though it may start from a minimum beside that path, and every method's highest free energy is on that same path, which needn't be the lowest by the other methods. These calculations missed their check against measurements. ωB97M-V's barriers are 13 kJ/mol (17%) off on average for molecules in water, and order 49 of 53 clearly different pairs rightly, but its differences are about as far off as the measured ones are large. Against films' etch rates it's 27 kJ/mol (30%) off for Si, Ge and their compounds, and 44 (54%) too low for metals' oxides. It orders only 24 of 35 clear pairs of films rightly, and wrongly makes nitride faster than silica in dilute HF, and Ge slower than Si in H₂O₂.", "The continuum alone hydrates a small ion too weakly, so with few waters the separate reactants lie too high, by tens of kJ/mol where there are none, and the levels above them are too low. The barrier can still be much higher, with so little water to carry a proton or hydrate the group that leaves.", "Water's own path also runs in such a bath, so a barrier above water's doesn't mean that this etchant slows the step."], "members": [{"member": "SiH(SiH₃)₂–H", "note": "Associative.", "ωB97M-V": 41.1, "PBE0-D3(BJ)": 41.3, "r²SCAN-D4": 38.9, "LC-ωPBE-D3(BJ)": 48.4, "CCSD(T)": 50.6, "ωB97M-V in C-PCM": 38.5}, {"member": "Si(SiH₃)₃–H", "note": "Associative.", "ωB97M-V": 49.8, "PBE0-D3(BJ)": 49.9, "r²SCAN-D4": 47.5, "LC-ωPBE-D3(BJ)": 57.8, "CCSD(T)": 59.6, "ωB97M-V in C-PCM": 45.6}], "agreement": {"margin": 4.0, "all methods": {"on_each_member's_sign": {"agree": 2, "disagree": 0}, "on_each_pair's_order": {"agree": 1, "disagree": 0}}, "PBE0-D3(BJ) against ωB97M-V": {"on_each_member's_sign": {"agree": 2, "disagree": 0}, "on_each_pair's_order": {"agree": 1, "disagree": 0}, "mean_difference": 0.15, "mean_absolute_difference_as_percent_of_the_mean_size": 0.3, "mean_absolute_difference_in_changes_between_members_as_percent_of_their_mean_size": 1.1}, "r²SCAN-D4 against ωB97M-V": {"on_each_member's_sign": {"agree": 2, "disagree": 0}, "on_each_pair's_order": {"agree": 1, "disagree": 0}, "mean_difference": -2.25, "mean_absolute_difference_as_percent_of_the_mean_size": 5.0, "mean_absolute_difference_in_changes_between_members_as_percent_of_their_mean_size": 1.1}, "LC-ωPBE-D3(BJ) against ωB97M-V": {"on_each_member's_sign": {"agree": 2, "disagree": 0}, "on_each_pair's_order": {"agree": 1, "disagree": 0}, "mean_difference": 7.65, "mean_absolute_difference_as_percent_of_the_mean_size": 16.8, "mean_absolute_difference_in_changes_between_members_as_percent_of_their_mean_size": 8.0}, "CCSD(T) against ωB97M-V": {"on_each_member's_sign": {"agree": 2, "disagree": 0}, "on_each_pair's_order": {"agree": 1, "disagree": 0}, "mean_difference": 9.65, "mean_absolute_difference_as_percent_of_the_mean_size": 21.2, "mean_absolute_difference_in_changes_between_members_as_percent_of_their_mean_size": 3.4}, "ωB97M-V in C-PCM against ωB97M-V": {"on_each_member's_sign": {"agree": 2, "disagree": 0}, "on_each_pair's_order": {"agree": 1, "disagree": 0}, "mean_difference": -3.4, "mean_absolute_difference_as_percent_of_the_mean_size": 7.5, "mean_absolute_difference_in_changes_between_members_as_percent_of_their_mean_size": 18.4}}}, {"quantity": "the path's highest free energy above the separate reactants at 25 °C, in kJ/mol", "methods_and_checks": ["Each cluster is a free molecule, whose name gives the bond that breaks after a dash, or as atoms 1 and 2 of its SMILES, and one step's rate isn't a film's etch rate. The functionals' values are def2-TZVPD single points by PySCF 2.15.1, in SMD water unless another continuum is named, on B3LYP-D4's structures, which a learned potential proposed, and with B3LYP-D4's vibrations. Any CCSD(T) is Psi4 1.11's DLPNO, with MP2's correction to the basis limit and ωB97M-V's solvation. The separate reactants are the cluster alone, and the etchant with its waters, each at 1 mol/L but for water, which is pure. Every method's barrier is along the path whose top is the lowest found by ωB97M-V, though it may start from a minimum beside that path, and every method's highest free energy is on that same path, which needn't be the lowest by the other methods. These calculations missed their check against measurements. ωB97M-V's barriers are 13 kJ/mol (17%) off on average for molecules in water, and order 49 of 53 clearly different pairs rightly, but its differences are about as far off as the measured ones are large. Against films' etch rates it's 27 kJ/mol (30%) off for Si, Ge and their compounds, and 44 (54%) too low for metals' oxides. It orders only 24 of 35 clear pairs of films rightly, and wrongly makes nitride faster than silica in dilute HF, and Ge slower than Si in H₂O₂.", "The continuum alone hydrates a small ion too weakly, so with few waters the separate reactants lie too high, by tens of kJ/mol where there are none, and the levels above them are too low. The barrier can still be much higher, with so little water to carry a proton or hydrate the group that leaves.", "Water's own path also runs in such a bath, so a barrier above water's doesn't mean that this etchant slows the step."], "members": [{"member": "SiH(SiH₃)₂–H", "ωB97M-V": 41.1, "PBE0-D3(BJ)": 41.3, "r²SCAN-D4": 38.9, "LC-ωPBE-D3(BJ)": 48.4, "CCSD(T)": 50.6, "ωB97M-V in C-PCM": 30.7}, {"member": "Si(SiH₃)₃–H", "ωB97M-V": 49.8, "PBE0-D3(BJ)": 49.9, "r²SCAN-D4": 47.5, "LC-ωPBE-D3(BJ)": 57.8, "CCSD(T)": 59.6, "ωB97M-V in C-PCM": 33.2}], "agreement": {"margin": 4.0, "all methods": {"on_each_member's_sign": {"agree": 2, "disagree": 0}, "on_each_pair's_order": {"agree": 0, "disagree": 0, "too_close_to_tell": 1}}, "PBE0-D3(BJ) against ωB97M-V": {"on_each_member's_sign": {"agree": 2, "disagree": 0}, "on_each_pair's_order": {"agree": 1, "disagree": 0}, "mean_difference": 0.15, "mean_absolute_difference_as_percent_of_the_mean_size": 0.3, "mean_absolute_difference_in_changes_between_members_as_percent_of_their_mean_size": 1.1}, "r²SCAN-D4 against ωB97M-V": {"on_each_member's_sign": {"agree": 2, "disagree": 0}, "on_each_pair's_order": {"agree": 1, "disagree": 0}, "mean_difference": -2.25, "mean_absolute_difference_as_percent_of_the_mean_size": 5.0, "mean_absolute_difference_in_changes_between_members_as_percent_of_their_mean_size": 1.1}, "LC-ωPBE-D3(BJ) against ωB97M-V": {"on_each_member's_sign": {"agree": 2, "disagree": 0}, "on_each_pair's_order": {"agree": 1, "disagree": 0}, "mean_difference": 7.65, "mean_absolute_difference_as_percent_of_the_mean_size": 16.8, "mean_absolute_difference_in_changes_between_members_as_percent_of_their_mean_size": 8.0}, "CCSD(T) against ωB97M-V": {"on_each_member's_sign": {"agree": 2, "disagree": 0}, "on_each_pair's_order": {"agree": 1, "disagree": 0}, "mean_difference": 9.65, "mean_absolute_difference_as_percent_of_the_mean_size": 21.2, "mean_absolute_difference_in_changes_between_members_as_percent_of_their_mean_size": 3.4}, "ωB97M-V in C-PCM against ωB97M-V": {"on_each_member's_sign": {"agree": 2, "disagree": 0}, "on_each_pair's_order": {"agree": 0, "disagree": 0, "too_close_to_tell": 1}, "mean_difference": -13.5, "mean_absolute_difference_as_percent_of_the_mean_size": 29.7, "mean_absolute_difference_in_changes_between_members_as_percent_of_their_mean_size": 71.3}}}]}